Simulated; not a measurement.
{"material": "Pm-3m SrTiO₃(110) on Pnma Sn₂S₃(101)", "family": "junctions of semiconductors and insulators", "design": {"substrate": "Sn2S3", "film": "SrTiO3", "fit": 1}, "method": "One abrupt interface between two stoichiometric slabs in vacuum, at 0 K, with the film strained to the substrate. Indices are on the axes of each space group's standard setting. Each crystal was relaxed beforehand in r²SCAN+rVV10 in VASP. The learned potential PET-MAD ranked its faces and endings, and with D3 chose the arrangement, and but for magnetic metals and some other magnets set the film's thinning and inner displacements and each slab's far face, which DFT holds as they are. r²SCAN+rVV10 in our DFT code (PAW, 480 eV, dipole correction) relaxed up to 6 Å on each side of the interface, and the same atoms of each slab alone, for up to three pairs of endings. The values are those of the pair with the highest work of separation less the cost of its two cuts, which is the potential's less what the bare slabs gain in DFT. Band edges are those of the unstrained bulk crystals in HSE06, plus any spin–orbit shift from r²SCAN in VASP, lined up by the atoms' potentials in each slab's middle, and followed to the interface along any field there.", "check_against_measurements": {"summary": "The valence offsets were compared with published measurements on 103 pairs, whatever face was measured, and the conduction offsets on 40, many of them derived from measured gaps. They were 0.91 and 0.93 eV off (root mean square). Half of the valence offsets were within 0.38 eV, but 19 missed by over 1 eV, and the worst by 3.9 eV. Sorted afterwards, those with a face that is said to be made neutral by a partly filled plane, or with a warning of a field, did no better than predicting no change, and those with a gap of over 6 eV were about 1.2 eV off. The work and the dipole are unchecked. About a fifth of the library was added after this comparison: most of its magnets, ordered alloys and semimetals, every crystal of over 24 atoms, and those with Pr, Nd or a noble gas.", "properties": {"valence offset": {"bar": "missed, with a mean error in a change of 0.92 eV, against a bar of 0.35 and 1.76 for predicting no change", "least_change_taken_as_resolved": "0.95 eV"}, "conduction offset": {"bar": "missed, with a mean error in a change of 0.70 eV, against a bar of 0.35 and 1.42 for predicting no change", "least_change_taken_as_resolved": "0.95 eV"}}}, "warnings": ["Nothing tests how far the two crystals would react in time, or whether this interface could be grown. Other faces, endings or oxygen contents can give very different values."], "caution": "Some of these results are doubtful; see the notes after them.", "substrate": {"formula": "Sn2S3", "space_group": "Pnma", "lattice_lengths_A": [8.954, 3.755, 14.103], "face": "(101)", "cells_in_the_ending": 1, "outer_planes_before_relaxing": "Sn, S at 1.1 Å, SnS₂ at 2.4 Å", "on_the_relaxed_bare_face": "each element's outermost atom lies at a depth of 0.0 Å for Sn and 0.9 Å for S", "hse06_gap_eV": 1.22, "r2scan_rvv10_gap_without_spin_orbit_coupling_eV": 0.81, "spin_orbit_coupling_included": true, "bare_ionisation_energy_eV": 5.07, "bare_electron_affinity_eV": 3.85}, "film": {"formula": "SrTiO3", "space_group": "Pm-3m", "lattice_lengths_A": [3.902, 3.902, 3.902], "face": "(110)", "cells_in_the_ending": 1, "outer_planes_before_relaxing": "O, SrTiO at 1.4 Å, O₂ at 2.8 Å (the cut goes through a plane of O₂, and leaves it partly filled, with O)", "on_the_relaxed_bare_face": "each element's outermost atom lies at a depth of 0.0 Å for O, 1.0 Å for Ti and 1.1 Å for Sr", "note": "The lattice lengths are the unstrained crystal's, and the bare levels the strained film's.", "hse06_gap_eV": 3.34, "r2scan_rvv10_gap_without_spin_orbit_coupling_eV": 2.27, "spin_orbit_coupling_included": true, "bare_ionisation_energy_eV": 7.37, "bare_electron_affinity_eV": 4.03}, "fit": "3 cells of SrTiO₃(110) on 1 of Sn₂S₃(101), with [001] along [010], in 62.7 Å² and 165 atoms; the film is strained by +0.9% and −3.8% in the plane and +1.0% along its normal", "values": {"valence_offset_eV": -2.26, "conduction_offset_eV": -0.14, "work_of_separation_J_per_m2": 0.24, "shortest_distance_across_A": 2.63, "interface_dipole_eV": 0.04, "alignment": "between types I and II, as the two conduction edges are nearly level"}, "standard_errors": {}, "definitions": {"valence_offset_eV": "The film's valence edge less the substrate's.", "conduction_offset_eV": "The film's conduction edge less the substrate's.", "work_of_separation_J_per_m2": "The energy to part the interface into two relaxed slabs, with the film still strained.", "shortest_distance_across_A": "The shortest distance between an atom of the substrate and one of the film.", "interface_dipole_eV": "How far joining raises the film's levels against the substrate's, from where a common vacuum level puts them."}, "search": ["the learned potential PET-MAD, with D3's dispersion, relaxed 32 placings, and has a work of separation of 0.21 J/m² for this one", "Sn₂S₃ ends, before relaxing and in one cell of its face, in Sn, S at 1.1 Å, SnS₂ at 2.4 Å", "SrTiO₃ ends, before relaxing and in one cell of its face, in O, SrTiO at 1.4 Å, O₂ at 2.8 Å (the cut goes through a plane of O₂, and leaves it partly filled, with O)"], "other_endings": [], "bonding": "shortest distance across 2.63 Å (O–Sn, the film's atom first); contacts within 1.17 times their covalent radii and 0.7 Å of both atoms' shortest: Ti–Sn 1.6 per nm² at 3.00 Å", "structure": {"cell_A": [[3.755, 0.0, 0.0], [0.0, 16.705, 0.0], [0.0, 0.0, 60.48]], "symbols": "Sn S S S Sn Sn S Sn S S S S Sn S Sn Sn S S Sn S S Sn S S Sn Sn S Sn S S S S Sn S Sn Sn S S Sn S S Sn S S Sn Sn S Sn S S S S Sn S Sn Sn S S S Sn O Sr Ti O O O Sr Ti O O O Sr Ti O O O Sr Ti O O O Sr Ti O O O Sr Ti O O O Sr Ti O O O Sr Ti O O O Sr Ti O O O Sr Ti O O O Sr Ti O O O Sr Ti O O O Sr Ti O O O Sr Ti O O O Sr Ti O O O Sr Ti O O O Sr Ti O O O Sr Ti O O O Sr Ti O O O Sr Ti O O O Sr Ti O O", "substrate_atoms": 60, "positions_from_the_learned_potential_A": [[0.95, 12.47, 7.56], [2.82, 10.97, 8.51], [0.94, 5.2, 9.75], [0.94, 13.75, 9.81], [0.94, 7.85, 10.01], [2.82, 12.24, 10.76], [2.82, 2.43, 11.36], [2.82, 4.97, 11.48], [0.94, 10.69, 11.65], [2.82, 7.53, 11.77], [0.94, 16.43, 12.92], [2.82, 13.38, 13.02], [0.94, 2.23, 13.15], [0.94, 4.82, 13.28], [0.94, 11.83, 13.97], [2.82, 16.04, 14.69], [2.82, 10.33, 14.85], [2.82, 2.07, 14.91], [0.94, 7.5, 14.98], [0.94, 13.15, 16.09], [2.82, 6.05, 16.13], [2.82, 11.69, 17.24], [0.94, 0.42, 17.31], [0.94, 8.87, 17.37], [0.94, 3.16, 17.53], [2.82, 7.37, 18.26], [2.82, 14.38, 18.93], [2.82, 0.25, 19.05], [0.94, 5.84, 19.23], [2.82, 2.74, 19.33], [0.94, 11.65, 20.45], [2.82, 8.56, 20.54], [0.94, 14.15, 20.73], [0.94, 0.02, 20.84], [0.94, 7.03, 21.52], [2.82, 11.24, 22.25], [2.82, 5.53, 22.41], [2.82, 13.98, 22.47], [0.94, 2.71, 22.54], [0.94, 8.35, 23.65], [2.82, 1.25, 23.68], [2.82, 6.89, 24.8], [0.94, 12.33, 24.87], [0.94, 4.07, 24.93], [0.94, 15.07, 25.08], [2.82, 2.57, 25.81], [2.82, 9.58, 26.53], [2.82, 12.17, 26.63], [0.94, 1.02, 26.72], [2.82, 14.67, 26.86], [0.93, 6.88, 28.06], [2.81, 3.7, 28.13], [0.94, 9.44, 28.35], [0.94, 11.98, 28.43], [0.94, 2.11, 29.0], [2.81, 6.57, 29.83], [2.81, 0.58, 29.87], [2.82, 9.21, 30.09], [0.93, 3.37, 31.24], [2.81, 1.88, 32.13], [2.79, 3.97, 52.92], [0.91, 16.28, 51.78], [2.79, 2.55, 51.92], [0.92, 2.03, 52.11], [2.79, 0.73, 50.48], [2.79, 3.48, 50.36], [0.91, 2.27, 49.01], [2.79, 16.22, 49.04], [0.91, 16.08, 49.05], [2.79, 3.6, 47.64], [2.79, 0.81, 47.64], [0.91, 16.13, 46.25], [2.79, 2.2, 46.25], [0.91, 2.2, 46.25], [2.79, 0.81, 44.85], [2.79, 3.6, 44.85], [0.91, 2.2, 43.46], [2.79, 16.13, 43.46], [0.91, 16.13, 43.46], [2.79, 3.6, 42.07], [2.79, 0.81, 42.07], [0.91, 16.13, 40.67], [2.79, 2.2, 40.67], [0.91, 2.2, 40.67], [2.79, 0.8, 39.24], [2.79, 3.58, 39.33], [0.92, 2.24, 37.95], [2.79, 16.18, 37.86], [0.92, 16.03, 37.86], [2.79, 3.44, 36.64], [2.79, 0.66, 36.41], [0.92, 16.24, 35.07], [2.79, 2.45, 35.12], [0.92, 2.03, 35.01], [2.8, 3.84, 34.01], [2.79, 9.54, 52.92], [0.91, 5.14, 51.78], [2.79, 8.12, 51.92], [0.92, 7.6, 52.11], [2.79, 6.29, 50.48], [2.79, 9.05, 50.36], [0.91, 7.84, 49.01], [2.79, 5.08, 49.04], [0.91, 4.94, 49.05], [2.79, 9.17, 47.64], [2.79, 6.38, 47.64], [0.91, 4.99, 46.25], [2.79, 7.77, 46.25], [0.91, 7.77, 46.25], [2.79, 6.38, 44.85], [2.79, 9.17, 44.85], [0.91, 7.77, 43.46], [2.79, 4.99, 43.46], [0.91, 4.99, 43.46], [2.79, 9.17, 42.07], [2.79, 6.38, 42.07], [0.91, 4.99, 40.67], [2.79, 7.77, 40.67], [0.91, 7.77, 40.67], [2.79, 6.38, 39.25], [2.79, 9.15, 39.31], [0.92, 7.81, 37.92], [2.79, 5.07, 37.88], [0.92, 4.91, 37.89], [2.79, 8.98, 36.56], [2.79, 6.22, 36.41], [0.92, 5.05, 35.13], [2.79, 8.05, 34.99], [0.92, 7.52, 34.78], [2.79, 9.47, 33.99], [2.79, 15.11, 52.92], [0.91, 10.71, 51.78], [2.79, 13.69, 51.92], [0.92, 13.16, 52.11], [2.79, 11.86, 50.48], [2.79, 14.62, 50.36], [0.91, 13.4, 49.01], [2.79, 10.65, 49.04], [0.91, 10.51, 49.05], [2.79, 14.73, 47.64], [2.79, 11.95, 47.64], [0.91, 10.56, 46.25], [2.79, 13.34, 46.25], [0.91, 13.34, 46.25], [2.79, 11.95, 44.85], [2.79, 14.73, 44.85], [0.91, 13.34, 43.46], [2.79, 10.56, 43.46], [0.91, 10.56, 43.46], [2.79, 14.73, 42.07], [2.79, 11.95, 42.07], [0.91, 10.56, 40.67], [2.79, 13.34, 40.67], [0.91, 13.34, 40.67], [2.79, 11.94, 39.24], [2.79, 14.72, 39.31], [0.92, 13.37, 37.92], [2.79, 10.62, 37.87], [0.92, 10.45, 37.86], [2.79, 14.56, 36.58], [2.79, 11.8, 36.42], [0.92, 10.64, 35.12], [2.79, 13.62, 35.01], [0.92, 13.1, 34.81], [2.79, 15.03, 34.0]], "relaxed_positions_A": [[0.95, 12.47, 7.56], [2.82, 10.97, 8.51], [0.94, 5.2, 9.75], [0.94, 13.75, 9.81], [0.94, 7.85, 10.01], [2.82, 12.24, 10.76], [2.82, 2.43, 11.36], [2.82, 4.97, 11.48], [0.94, 10.69, 11.65], [2.82, 7.53, 11.77], [0.94, 16.43, 12.92], [2.82, 13.38, 13.02], [0.94, 2.23, 13.15], [0.94, 4.82, 13.28], [0.94, 11.83, 13.97], [2.82, 16.04, 14.69], [2.82, 10.33, 14.85], [2.82, 2.07, 14.91], [0.94, 7.5, 14.98], [0.94, 13.15, 16.09], [2.82, 6.05, 16.13], [2.82, 11.69, 17.24], [0.94, 0.42, 17.31], [0.94, 8.87, 17.37], [0.94, 3.16, 17.53], [2.82, 7.37, 18.26], [2.82, 14.38, 18.93], [2.82, 0.25, 19.05], [0.94, 5.84, 19.23], [2.82, 2.74, 19.33], [0.94, 11.65, 20.45], [2.82, 8.56, 20.54], [0.94, 14.15, 20.73], [0.94, 0.02, 20.84], [0.94, 7.03, 21.52], [2.82, 11.24, 22.25], [2.82, 5.53, 22.41], [2.82, 13.98, 22.47], [0.94, 2.71, 22.54], [0.94, 8.35, 23.65], [2.82, 1.25, 23.68], [2.82, 6.89, 24.8], [0.94, 12.33, 24.87], [0.94, 4.07, 24.93], [0.94, 15.07, 25.08], [2.82, 2.57, 25.8], [2.82, 9.58, 26.53], [2.82, 12.18, 26.63], [0.94, 1.01, 26.73], [2.82, 14.67, 26.88], [0.94, 6.89, 28.07], [2.81, 3.72, 28.14], [0.94, 9.44, 28.34], [0.94, 11.97, 28.43], [0.93, 2.13, 29.0], [2.82, 6.58, 29.83], [2.81, 0.61, 29.88], [2.82, 9.22, 30.09], [0.93, 3.39, 31.26], [2.81, 1.92, 32.17], [2.79, 3.97, 52.91], [0.92, 16.27, 51.77], [2.8, 2.55, 51.91], [0.92, 2.02, 52.11], [2.8, 0.72, 50.47], [2.8, 3.48, 50.35], [0.92, 2.26, 49.0], [2.79, 16.21, 49.04], [0.92, 16.07, 49.04], [2.8, 3.59, 47.63], [2.8, 0.81, 47.63], [0.92, 16.12, 46.24], [2.8, 2.2, 46.24], [0.92, 2.2, 46.24], [2.8, 0.81, 44.84], [2.8, 3.59, 44.84], [0.92, 2.2, 43.45], [2.8, 16.12, 43.45], [0.92, 16.12, 43.45], [2.8, 3.59, 42.06], [2.8, 0.81, 42.06], [0.92, 16.12, 40.66], [2.8, 2.2, 40.66], [0.92, 2.2, 40.66], [2.8, 0.8, 39.23], [2.8, 3.58, 39.32], [0.92, 2.22, 37.94], [2.8, 16.16, 37.86], [0.92, 16.04, 37.86], [2.8, 3.44, 36.63], [2.8, 0.66, 36.4], [0.92, 16.23, 35.06], [2.8, 2.43, 35.13], [0.92, 2.03, 35.01], [2.8, 3.81, 34.0], [2.79, 9.54, 52.91], [0.92, 5.13, 51.77], [2.8, 8.12, 51.91], [0.92, 7.59, 52.11], [2.8, 6.29, 50.47], [2.8, 9.05, 50.35], [0.92, 7.83, 49.0], [2.79, 5.08, 49.04], [0.92, 4.93, 49.04], [2.8, 9.16, 47.63], [2.8, 6.38, 47.63], [0.92, 4.98, 46.24], [2.8, 7.77, 46.24], [0.92, 7.77, 46.24], [2.8, 6.38, 44.84], [2.8, 9.16, 44.84], [0.92, 7.77, 43.45], [2.8, 4.98, 43.45], [0.92, 4.98, 43.45], [2.8, 9.16, 42.06], [2.8, 6.38, 42.06], [0.92, 4.98, 40.66], [2.8, 7.77, 40.66], [0.92, 7.77, 40.66], [2.8, 6.38, 39.24], [2.8, 9.14, 39.3], [0.92, 7.79, 37.9], [2.8, 5.05, 37.87], [0.92, 4.92, 37.88], [2.8, 8.98, 36.57], [2.8, 6.22, 36.4], [0.92, 5.05, 35.11], [2.8, 8.04, 34.99], [0.92, 7.52, 34.8], [2.8, 9.47, 34.01], [2.79, 15.1, 52.91], [0.92, 10.7, 51.77], [2.8, 13.68, 51.91], [0.92, 13.16, 52.11], [2.8, 11.86, 50.47], [2.8, 14.62, 50.35], [0.92, 13.4, 49.0], [2.79, 10.65, 49.04], [0.92, 10.5, 49.04], [2.8, 14.73, 47.63], [2.8, 11.94, 47.63], [0.92, 10.55, 46.24], [2.8, 13.34, 46.24], [0.92, 13.34, 46.24], [2.8, 11.94, 44.84], [2.8, 14.73, 44.84], [0.92, 13.34, 43.45], [2.8, 10.55, 43.45], [0.92, 10.55, 43.45], [2.8, 14.73, 42.06], [2.8, 11.94, 42.06], [0.92, 10.55, 40.66], [2.8, 13.34, 40.66], [0.92, 13.34, 40.66], [2.8, 11.93, 39.23], [2.8, 14.72, 39.3], [0.92, 13.35, 37.89], [2.8, 10.6, 37.86], [0.92, 10.46, 37.86], [2.8, 14.56, 36.58], [2.8, 11.8, 36.41], [0.92, 10.65, 35.1], [2.8, 13.62, 35.01], [0.92, 13.11, 34.84], [2.8, 15.03, 34.0]], "largest_force_eV_per_A": 0.067}, "notes_on_the_results": {"warnings": ["SrTiO₃'s bare levels, and so the dipole, are those of its partly filled plane, and may be far from a real surface's. So may the line-up, where the crystals hardly bond."]}, "run_times": ["structure search with the learned potential PET-MAD and D3 (165 atoms): 402 s on 16 vCPUs (AMD EPYC).", "r²SCAN+rVV10 potentials and edges of a bulk crystal in our DFT code, 2 runs (5 to 20 atoms): 4 to 20 s each on 16 vCPUs (AMD EPYC).", "HSE06 band edges of a bulk crystal in our DFT code (20 atoms): 7 s on 60 vCPUs (AMD EPYC).", "HSE06 band edges of a bulk crystal in our DFT code (5 atoms): 5 s on 16 vCPUs (Intel Xeon).", "r²SCAN+rVV10 relaxation of a slab in our DFT code, 3 runs (60 to 165 atoms): 132 to 1,294 s each on 16 vCPUs (Intel Xeon).", "r²SCAN+rVV10 single point of a slab in our DFT code, 3 runs (60 to 165 atoms): 63 to 352 s each on 16 vCPUs (Intel Xeon)."]}